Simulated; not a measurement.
{"material": "Pnma SrHfO₃(001) on Fd-3m MgAl₂O₄(110)", "family": "junctions of semiconductors and insulators", "design": {"substrate": "MgAl2O4", "film": "SrHfO3", "fit": 1}, "method": "One abrupt interface between two stoichiometric slabs in vacuum, at 0 K, with the film strained to the substrate. Indices are on the axes of each space group's standard setting. Each crystal was relaxed beforehand in r²SCAN+rVV10 in VASP. The learned potential PET-MAD ranked its faces and endings, and with D3 chose the arrangement, and but for magnetic metals and some other magnets set the film's thinning and inner displacements and each slab's far face, which DFT holds as they are. r²SCAN+rVV10 in our DFT code (PAW, 480 eV, dipole correction) relaxed up to 6 Å on each side of the interface, and the same atoms of each slab alone, for up to three pairs of endings. The values are those of the pair with the highest work of separation less the cost of its two cuts, which is the potential's less what the bare slabs gain in DFT. Band edges are those of the unstrained bulk crystals in HSE06, plus any spin–orbit shift from r²SCAN in VASP, lined up by the atoms' potentials in each slab's middle, and followed to the interface along any field there.", "check_against_measurements": {"summary": "The valence offsets were compared with published measurements on 103 pairs, whatever face was measured, and the conduction offsets on 40, many of them derived from measured gaps. They were 0.91 and 0.93 eV off (root mean square). Half of the valence offsets were within 0.38 eV, but 19 missed by over 1 eV, and the worst by 3.9 eV. Sorted afterwards, those with a face that is said to be made neutral by a partly filled plane, or with a warning of a field, did no better than predicting no change, and those with a gap of over 6 eV were about 1.2 eV off. The work and the dipole are unchecked. About a fifth of the library was added after this comparison: most of its magnets, ordered alloys and semimetals, every crystal of over 24 atoms, and those with Pr, Nd or a noble gas.", "properties": {"valence offset": {"bar": "missed, with a mean error in a change of 0.92 eV, against a bar of 0.35 and 1.76 for predicting no change", "least_change_taken_as_resolved": "0.95 eV"}, "conduction offset": {"bar": "missed, with a mean error in a change of 0.70 eV, against a bar of 0.35 and 1.42 for predicting no change", "least_change_taken_as_resolved": "0.95 eV"}}}, "known_limit": "Our DFT code often warns that a k-mesh, which is shifted off Γ, lacks the crystal's symmetry. For 107 bulk crystals with that warning, the HSE06 gaps were within 0.1 eV of VASP's. Its effect on the slabs is untested.", "warnings": ["Nothing tests how far the two crystals would react in time, or whether this interface could be grown. Other faces, endings or oxygen contents can give very different values."], "caution": "Some of these results are doubtful; see the notes after them.", "substrate": {"formula": "MgAl2O4", "space_group": "Fd-3m", "lattice_lengths_A": [8.062, 8.062, 8.062], "face": "(110)", "cells_in_the_ending": 1, "outer_planes_before_relaxing": "AlO, O at 0.3 Å, Mg₂Al₂O₄ at 1.6 Å, Al₂O₂ at 2.9 Å (the cut goes through a plane of Al₂O₂, and leaves it partly filled, with AlO)", "on_the_relaxed_bare_face": "each element's outermost atom lies at a depth of 0.0 Å for O, 0.3 Å for Al and 1.2 Å for Mg", "hse06_gap_eV": 7.27, "r2scan_rvv10_gap_without_spin_orbit_coupling_eV": 6.22, "spin_orbit_coupling_included": false, "bare_ionisation_energy_eV": 8.0, "bare_electron_affinity_eV": 0.73}, "film": {"formula": "SrHfO3", "space_group": "Pnma", "lattice_lengths_A": [5.779, 8.146, 5.761], "face": "(001)", "cells_in_the_ending": 1, "outer_planes_before_relaxing": "O, O at 0.4 Å, O at 1.2 Å, Sr₂Hf₂ at 1.6 Å (the cut goes through a plane of O₂, and leaves it partly filled, with O)", "on_the_relaxed_bare_face": "each element's outermost atom lies at a depth of 0.0 Å for O, 0.9 Å for Sr and 1.0 Å for Hf", "note": "The lattice lengths are the unstrained crystal's, and the bare levels the strained film's.", "hse06_gap_eV": 5.74, "r2scan_rvv10_gap_without_spin_orbit_coupling_eV": 4.77, "spin_orbit_coupling_included": true, "bare_ionisation_energy_eV": 7.52, "bare_electron_affinity_eV": 1.77}, "fit": "1 cell of SrHfO₃(001) on 1 of MgAl₂O₄(110), with [100] along [1-10], in 46.0 Å² and 168 atoms; the film is strained by −1.0% and −1.4% in the plane and +0.9% along its normal", "values": {"valence_offset_eV": 0.14, "conduction_offset_eV": -1.39, "work_of_separation_J_per_m2": 2.94, "shortest_distance_across_A": 1.81, "interface_dipole_eV": -0.35, "alignment": "between types I and II, as the two valence edges are nearly level"}, "standard_errors": {"work_of_separation_J_per_m2": 0.06, "valence_offset_eV": 0.04, "conduction_offset_eV": 0.04, "interface_dipole_eV": 0.08, "shortest_distance_across_A": 0.01}, "definitions": {"valence_offset_eV": "The film's valence edge less the substrate's.", "conduction_offset_eV": "The film's conduction edge less the substrate's.", "work_of_separation_J_per_m2": "The energy to part the interface into two relaxed slabs, with the film still strained.", "shortest_distance_across_A": "The shortest distance between an atom of the substrate and one of the film.", "interface_dipole_eV": "How far joining raises the film's levels against the substrate's, from where a common vacuum level puts them.", "standard_errors": "Rough allowances for tied endings, a field in a slab, charge in r²SCAN's bands or a semimetal's gap on the k-mesh. They aren't statistical, and leave out the method's own error."}, "search": ["the learned potential PET-MAD, with D3's dispersion, relaxed 30 placings of 2 pairs of endings, and has a work of separation of 3.00 J/m² for this one", "MgAl₂O₄ ends, before relaxing and in one cell of its face, in AlO, O at 0.3 Å, Mg₂Al₂O₄ at 1.6 Å, Al₂O₂ at 2.9 Å (the cut goes through a plane of Al₂O₂, and leaves it partly filled, with AlO)", "SrHfO₃ ends, before relaxing and in one cell of its face, in O, O at 0.4 Å, O at 1.2 Å, Sr₂Hf₂ at 1.6 Å (the cut goes through a plane of O₂, and leaves it partly filled, with O)"], "other_endings": ["in the same DFT with SrHfO₃ ending in O₂, O at 0.9 Å, Sr₂Hf₂ at 1.3 Å, O at 1.7 Å, which ranks 0.00 J/m² behind: valence offset +0.21 eV, conduction offset −1.31 eV, dipole −0.51 eV and work of separation 2.81 J/m², with a bare ionisation energy of 7.28 eV for SrHfO₃ and O–Al nearest across (its joined cell's furthest atom, of Sr, moved 0.73 Å)", "another pair of endings ties with the first, in this ranking or in the potential's alone, so its values could have come first"], "bonding": "shortest distance across 1.81 Å (O–Al, the film's atom first); contacts within 1.17 times their covalent radii and 0.7 Å of both atoms' shortest: O–Al 6.5 per nm² at 1.81–1.92 Å, O–Mg 2.2 per nm² at 1.95 Å, Hf–O 4.4 per nm² at 2.03–2.10 Å, Sr–O 6.5 per nm² at 2.45–2.49 Å", "structure": {"cell_A": [[5.7, 0.0, 0.0], [0.0, 8.062, 0.0], [0.0, 0.0, 53.76]], "symbols": "O Al O Mg Mg Al Al O O O O O O Al Al O O Mg Mg Al Al O O O O O O Al Al O O Mg Mg Al Al O O O O O O Al Al O O Mg Mg Al Al O O O O O O Al Al O O Mg Mg Al Al O O O O O O Al Al O O Mg Mg Al Al O O O O O O Al Al O O Mg Mg Al Al O O O O O Al O O O O Sr Hf Hf Sr O O O O O O Sr Hf Hf Sr O O O O O O Sr Hf Hf Sr O O O O O O Sr Hf Hf Sr O O O O O O Sr Hf Hf Sr O O O O O O Sr Hf Hf Sr O O O O O O Sr Hf Hf Sr O O O", "substrate_atoms": 98, "positions_from_the_learned_potential_A": [[3.7, 4.55, 6.86], [3.01, 3.0, 7.19], [2.93, 1.2, 7.06], [2.95, 5.98, 8.06], [5.48, 4.13, 8.11], [1.57, 0.89, 8.34], [4.17, 0.88, 8.48], [4.21, 2.74, 8.52], [4.38, 7.2, 8.37], [1.48, 2.97, 8.12], [1.4, 7.17, 8.27], [2.78, 1.15, 9.68], [0.07, 0.91, 9.4], [0.06, 6.99, 9.55], [2.87, 3.04, 9.82], [2.86, 4.9, 9.8], [0.0, 5.12, 9.78], [0.01, 1.99, 11.06], [2.85, 7.97, 11.16], [4.29, 5.06, 11.1], [1.42, 5.05, 11.09], [1.26, 6.92, 11.09], [1.56, 3.14, 11.12], [4.46, 6.94, 11.11], [4.14, 3.13, 11.17], [5.7, 5.15, 12.37], [2.85, 4.93, 12.37], [2.85, 3.02, 12.53], [5.7, 7.05, 12.53], [0.0, 0.9, 12.68], [2.85, 1.12, 12.68], [2.85, 6.05, 13.95], [5.7, 4.03, 13.95], [1.43, 1.01, 13.95], [4.28, 1.01, 13.95], [4.12, 2.91, 13.95], [4.43, 7.16, 13.95], [1.58, 2.91, 13.95], [1.27, 7.16, 13.95], [2.85, 1.12, 15.22], [5.7, 0.9, 15.22], [0.0, 7.05, 15.38], [2.85, 3.02, 15.38], [2.85, 4.93, 15.53], [5.7, 5.15, 15.53], [5.7, 2.02, 16.8], [2.85, 0.0, 16.8], [4.28, 5.04, 16.8], [1.43, 5.04, 16.8], [1.27, 6.95, 16.8], [1.58, 3.13, 16.8], [4.43, 6.95, 16.8], [4.12, 3.13, 16.8], [0.0, 5.15, 18.07], [2.85, 4.93, 18.07], [2.85, 3.02, 18.23], [0.0, 7.05, 18.23], [5.7, 0.9, 18.38], [2.85, 1.12, 18.38], [2.85, 6.05, 19.65], [0.0, 4.03, 19.65], [1.43, 1.01, 19.65], [4.28, 1.01, 19.65], [4.12, 2.91, 19.65], [4.43, 7.16, 19.65], [1.58, 2.91, 19.65], [1.27, 7.16, 19.65], [2.85, 1.12, 20.92], [0.0, 0.9, 20.92], [0.0, 7.05, 21.08], [2.85, 3.02, 21.08], [2.85, 4.93, 21.23], [0.0, 5.15, 21.23], [0.0, 2.0, 22.51], [2.85, 8.04, 22.49], [4.29, 5.05, 22.5], [1.42, 5.05, 22.49], [1.26, 6.94, 22.49], [1.57, 3.13, 22.47], [4.44, 6.94, 22.51], [4.13, 3.13, 22.48], [0.0, 5.14, 23.81], [2.86, 4.9, 23.75], [2.84, 3.01, 23.84], [0.02, 7.04, 24.01], [0.01, 0.95, 24.15], [2.84, 1.16, 24.04], [2.85, 6.09, 25.25], [0.03, 4.11, 25.46], [1.41, 0.95, 25.39], [4.24, 0.98, 25.24], [4.2, 2.88, 25.35], [4.39, 7.23, 25.3], [1.59, 2.92, 25.28], [1.34, 7.2, 25.26], [3.01, 1.1, 26.61], [2.84, 3.14, 26.5], [0.32, 4.7, 27.29], [0.03, 5.02, 46.9], [3.83, 0.85, 46.81], [2.02, 2.95, 46.28], [4.81, 6.98, 45.86], [1.67, 4.9, 45.87], [2.18, 0.97, 45.8], [4.75, 2.97, 45.99], [1.9, 6.97, 45.73], [0.32, 1.18, 44.65], [0.62, 4.6, 44.27], [3.09, 1.13, 44.08], [3.41, 4.75, 44.47], [4.77, 6.97, 43.35], [1.92, 2.97, 42.93], [4.79, 4.96, 42.95], [4.85, 0.92, 42.96], [2.05, 6.96, 42.97], [4.8, 2.93, 42.52], [0.7, 0.61, 41.65], [0.7, 5.27, 41.65], [3.55, 0.61, 41.32], [3.55, 5.27, 41.32], [2.03, 2.94, 40.46], [4.94, 6.97, 40.06], [1.96, 4.96, 40.03], [1.96, 0.92, 40.03], [4.69, 2.94, 40.01], [1.89, 6.97, 39.6], [0.37, 1.24, 38.74], [0.37, 4.64, 38.74], [3.22, 1.24, 38.42], [3.22, 4.64, 38.41], [4.74, 6.97, 37.55], [1.84, 2.94, 37.15], [4.81, 4.96, 37.12], [4.81, 0.92, 37.12], [2.09, 6.97, 37.1], [4.88, 2.94, 36.7], [0.7, 0.61, 35.83], [0.7, 5.27, 35.83], [3.55, 0.61, 35.51], [3.55, 5.27, 35.51], [2.03, 2.94, 34.64], [4.94, 6.97, 34.24], [1.96, 4.96, 34.22], [1.96, 0.92, 34.22], [4.69, 2.94, 34.19], [1.89, 6.97, 33.79], [0.37, 1.24, 32.92], [0.37, 4.64, 32.93], [3.23, 1.03, 32.58], [3.25, 4.83, 32.61], [5.1, 6.98, 31.61], [1.96, 2.95, 31.46], [4.83, 4.97, 31.28], [4.82, 0.92, 31.27], [2.03, 6.95, 31.29], [4.5, 2.94, 31.05], [0.79, 1.25, 30.03], [0.83, 4.68, 30.13], [3.66, 0.6, 29.56], [3.63, 5.35, 29.66], [2.44, 2.96, 28.28], [4.9, 6.89, 27.69], [1.94, 5.05, 28.47], [1.96, 0.88, 28.43], [5.01, 2.9, 28.61], [1.55, 7.0, 28.57], [0.37, 1.11, 27.0], [3.14, 4.91, 26.77]], "relaxed_positions_A": [[3.7, 4.55, 6.86], [3.01, 3.0, 7.19], [2.93, 1.2, 7.06], [2.95, 5.98, 8.06], [5.48, 4.13, 8.11], [1.57, 0.89, 8.34], [4.17, 0.88, 8.48], [4.21, 2.74, 8.52], [4.38, 7.2, 8.37], [1.48, 2.97, 8.12], [1.4, 7.17, 8.27], [2.78, 1.15, 9.68], [0.07, 0.91, 9.4], [0.06, 6.99, 9.55], [2.87, 3.04, 9.82], [2.86, 4.9, 9.8], [0.0, 5.12, 9.78], [0.01, 1.99, 11.06], [2.85, 7.97, 11.16], [4.29, 5.06, 11.1], [1.42, 5.05, 11.09], [1.26, 6.92, 11.09], [1.56, 3.14, 11.12], [4.46, 6.94, 11.11], [4.14, 3.13, 11.17], [5.7, 5.15, 12.37], [2.85, 4.93, 12.37], [2.85, 3.02, 12.53], [5.7, 7.05, 12.53], [0.0, 0.9, 12.68], [2.85, 1.12, 12.68], [2.85, 6.05, 13.95], [5.7, 4.03, 13.95], [1.43, 1.01, 13.95], [4.28, 1.01, 13.95], [4.12, 2.91, 13.95], [4.43, 7.16, 13.95], [1.58, 2.91, 13.95], [1.27, 7.16, 13.95], [2.85, 1.12, 15.22], [5.7, 0.9, 15.22], [0.0, 7.05, 15.38], [2.85, 3.02, 15.38], [2.85, 4.93, 15.53], [5.7, 5.15, 15.53], [5.7, 2.02, 16.8], [2.85, 0.0, 16.8], [4.28, 5.04, 16.8], [1.43, 5.04, 16.8], [1.27, 6.95, 16.8], [1.58, 3.13, 16.8], [4.43, 6.95, 16.8], [4.12, 3.13, 16.8], [0.0, 5.15, 18.07], [2.85, 4.93, 18.07], [2.85, 3.02, 18.23], [0.0, 7.05, 18.23], [5.7, 0.9, 18.38], [2.85, 1.12, 18.38], [2.85, 6.05, 19.65], [0.0, 4.03, 19.65], [1.43, 1.01, 19.65], [4.28, 1.01, 19.65], [4.12, 2.91, 19.65], [4.43, 7.16, 19.65], [1.58, 2.91, 19.65], [1.27, 7.16, 19.65], [2.85, 1.12, 20.92], [0.0, 0.9, 20.92], [0.0, 7.05, 21.08], [2.85, 3.02, 21.08], [2.85, 4.93, 21.23], [0.0, 5.15, 21.23], [0.0, 2.0, 22.52], [2.85, 8.04, 22.5], [4.28, 5.05, 22.5], [1.42, 5.05, 22.5], [1.26, 6.94, 22.5], [1.57, 3.13, 22.47], [4.44, 6.95, 22.52], [4.13, 3.13, 22.49], [0.0, 5.13, 23.81], [2.85, 4.9, 23.76], [2.84, 3.01, 23.85], [0.02, 7.04, 24.01], [0.01, 0.95, 24.16], [2.84, 1.16, 24.05], [2.85, 6.09, 25.27], [0.02, 4.11, 25.47], [1.41, 0.95, 25.4], [4.24, 0.98, 25.25], [4.19, 2.88, 25.36], [4.39, 7.23, 25.31], [1.58, 2.92, 25.29], [1.34, 7.2, 25.28], [3.0, 1.09, 26.62], [2.83, 3.14, 26.52], [0.32, 4.7, 27.31], [0.03, 5.02, 46.91], [3.83, 0.85, 46.81], [2.02, 2.95, 46.28], [4.81, 6.98, 45.87], [1.67, 4.9, 45.88], [2.18, 0.97, 45.81], [4.75, 2.97, 45.99], [1.91, 6.97, 45.74], [0.32, 1.18, 44.66], [0.62, 4.59, 44.28], [3.1, 1.13, 44.09], [3.41, 4.75, 44.48], [4.77, 6.97, 43.36], [1.92, 2.97, 42.94], [4.79, 4.96, 42.96], [4.86, 0.92, 42.97], [2.05, 6.96, 42.97], [4.8, 2.93, 42.53], [0.7, 0.61, 41.66], [0.7, 5.27, 41.66], [3.55, 0.61, 41.33], [3.55, 5.27, 41.33], [2.04, 2.94, 40.47], [4.94, 6.97, 40.07], [1.96, 4.96, 40.04], [1.97, 0.92, 40.04], [4.69, 2.94, 40.01], [1.89, 6.97, 39.61], [0.38, 1.24, 38.75], [0.37, 4.64, 38.75], [3.23, 1.24, 38.42], [3.23, 4.64, 38.42], [4.74, 6.97, 37.56], [1.84, 2.94, 37.16], [4.81, 4.96, 37.13], [4.82, 0.92, 37.13], [2.09, 6.97, 37.11], [4.89, 2.94, 36.7], [0.7, 0.61, 35.84], [0.7, 5.27, 35.84], [3.55, 0.61, 35.52], [3.55, 5.27, 35.52], [2.04, 2.94, 34.65], [4.94, 6.97, 34.25], [1.96, 4.96, 34.22], [1.97, 0.92, 34.22], [4.69, 2.94, 34.2], [1.89, 6.97, 33.8], [0.38, 1.24, 32.93], [0.37, 4.64, 32.93], [3.24, 1.03, 32.59], [3.25, 4.84, 32.62], [5.1, 6.98, 31.61], [1.96, 2.95, 31.47], [4.83, 4.96, 31.29], [4.83, 0.92, 31.28], [2.05, 6.95, 31.29], [4.5, 2.94, 31.06], [0.79, 1.26, 30.04], [0.83, 4.67, 30.14], [3.65, 0.59, 29.58], [3.64, 5.35, 29.67], [2.44, 2.96, 28.3], [4.9, 6.89, 27.72], [1.94, 5.05, 28.48], [1.96, 0.87, 28.44], [5.01, 2.91, 28.63], [1.55, 7.0, 28.59], [0.37, 1.11, 27.01], [3.14, 4.91, 26.79]], "largest_force_eV_per_A": 0.014}, "notes_on_the_results": {"warnings": ["MgAl₂O₄'s bare levels, and so the dipole, are those of its partly filled plane, and may be far from a real surface's. So may the line-up, where the crystals hardly bond.", "SrHfO₃'s bare levels, and so the dipole, are those of its partly filled plane, and may be far from a real surface's. So may the line-up, where the crystals hardly bond.", "The joined cell has rearranged, moving an atom of O in MgAl₂O₄ by 2.6 Å, and another search could end elsewhere.", "The crystals have begun to react or mix, and the values include that. These atoms have lost at least half of their shortest bonds to their own crystal, and are bonded to the other: 1 O of MgAl₂O₄ (from Al to Hf)."]}, "run_times": ["structure search with the learned potential PET-MAD and D3 (168 atoms): 492 s on 16 vCPUs (AMD EPYC).", "r²SCAN+rVV10 potentials and edges of a bulk crystal in our DFT code, 2 runs (14 to 20 atoms): 4 to 13 s each on 16 vCPUs (AMD EPYC).", "HSE06 band edges of a bulk crystal in our DFT code (14 atoms): 11 s on 16 vCPUs (Intel Xeon).", "HSE06 band edges of a bulk crystal in our DFT code (20 atoms): 32 s on 60 vCPUs (AMD EPYC).", "r²SCAN+rVV10 relaxation of a slab in our DFT code, 5 runs (70 to 168 atoms): 85 to 405 s each on 16 vCPUs (Intel Xeon).", "r²SCAN+rVV10 single point of a slab in our DFT code, 5 runs (70 to 168 atoms): 67 to 450 s each on 16 vCPUs (Intel Xeon)."]}